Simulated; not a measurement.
{"series": "The 180° wall on (100), with the tetragonal pattern kept and the polar layers in register, moving so that each oxygen stays within its own tetrahedron of cations, in HfO₂, on its own relaxed lattice, with a defect at (0, 0, 0) and (0.25, −0.25, −0.25) of the non-polar parent's cell, in a supercell of 192 sites", "what_changes": "the defect", "about": "These values are gathered from the members' own records, and the series may have further members that aren't given here. A pair of members is compared in the methods that have both. The methods disagree on it if two put it in opposite orders, each by more than any stated margin, and it's otherwise too close to tell if one is within that margin. Signs are counted likewise. A percentage is null where the mean size is within the margin. Agreement between methods doesn't show that they're right.", "quantities": [{"quantity": "the defect's binding energy to the wall, in eV", "methods_and_checks": ["Plane-wave PAW DFT at 0 K in the DFT code. The structures are r²SCAN+rVV10's, and the other methods are single points on those, scaled to their own lattices. No measured binding energy was found. In cells of 1.5 to 2.25 times the area, those of 54 cases in wurtzites changed on average by 7% of their mean size (one more took another form), three in PbTiO₃ by 27% and nine in HfO₂ by 23%."], "members": [{"member": "Al in place of Hf paired with a vacancy of O, with a charge of +1", "note": "At 2 of its places the flat wall was no minimum, and all or part of it moved with no barrier. A free wall's step shifts one domain by 0.7 Å against the other. The fixed cell hinders that, which favours places midway through a step. The clean barrier in this cell is 12% below that of the same wall in its narrowest cell, for equal areas. At its lowest place the wall is partway through a step. Holding it there costs more for a larger area, so the binding depends on the defects' spacing.", "r²SCAN+rVV10": 0.357, "r²SCAN": 0.273, "PBEsol": 0.302, "LDA": 0.385, "HSE06": 0.218}, {"member": "La in place of Hf paired with a vacancy of O, with a charge of +1", "note": "From 3 of its places all or part of the flat wall leant or moved, as it relaxed or in the search for lower forms. A free wall's step shifts one domain by 0.7 Å against the other. The fixed cell hinders that, which favours places midway through a step. The clean barrier in this cell is 12% below that of the same wall in its narrowest cell, for equal areas. At its lowest place the wall is partway through a step. Holding it there costs more for a larger area, so the binding depends on the defects' spacing.", "r²SCAN+rVV10": 0.183, "r²SCAN": 0.119, "PBEsol": 0.159, "LDA": 0.222, "HSE06": 0.095}, {"member": "Y in place of Hf paired with a vacancy of O, with a charge of +1", "note": "At 2 of its places the flat wall was no minimum, and all or part of it moved with no barrier. A free wall's step shifts one domain by 0.7 Å against the other. The fixed cell hinders that, which favours places midway through a step. The clean barrier in this cell is 12% below that of the same wall in its narrowest cell, for equal areas. At its lowest place the wall is partway through a step. Holding it there costs more for a larger area, so the binding depends on the defects' spacing.", "r²SCAN+rVV10": 0.5, "r²SCAN": 0.42, "PBEsol": 0.414, "LDA": 0.474, "HSE06": 0.373}], "agreement": {"margin": 0.02, "all methods": {"on_each_member's_sign": {"agree": 3, "disagree": 0}, "on_each_pair's_order": {"agree": 3, "disagree": 0}}, "r²SCAN against r²SCAN+rVV10": {"on_each_member's_sign": {"agree": 3, "disagree": 0}, "on_each_pair's_order": {"agree": 3, "disagree": 0}, "mean_difference": -0.076, "mean_absolute_difference_as_percent_of_the_mean_size": 21.9, "mean_absolute_difference_in_changes_between_members_as_percent_of_their_mean_size": 6.3}, "PBEsol against r²SCAN+rVV10": {"on_each_member's_sign": {"agree": 3, "disagree": 0}, "on_each_pair's_order": {"agree": 3, "disagree": 0}, "mean_difference": -0.055, "mean_absolute_difference_as_percent_of_the_mean_size": 15.9, "mean_absolute_difference_in_changes_between_members_as_percent_of_their_mean_size": 19.6}, "LDA against r²SCAN+rVV10": {"on_each_member's_sign": {"agree": 3, "disagree": 0}, "on_each_pair's_order": {"agree": 3, "disagree": 0}, "mean_difference": 0.0137, "mean_absolute_difference_as_percent_of_the_mean_size": 8.9, "mean_absolute_difference_in_changes_between_members_as_percent_of_their_mean_size": 20.5}, "HSE06 against r²SCAN+rVV10": {"on_each_member's_sign": {"agree": 3, "disagree": 0}, "on_each_pair's_order": {"agree": 3, "disagree": 0}, "mean_difference": -0.118, "mean_absolute_difference_as_percent_of_the_mean_size": 34.0, "mean_absolute_difference_in_changes_between_members_as_percent_of_their_mean_size": 16.1}}}, {"quantity": "the highest climb to pass the defect, in the harder direction, less the clean wall's barrier, in eV", "methods_and_checks": ["Plane-wave PAW DFT at 0 K in the DFT code. The structures are r²SCAN+rVV10's, and the other methods are single points on those, scaled to their own lattices. These barriers are for a periodic cell, and none has been checked against a measurement. In AlN eight defects' effects on one changed by 100% of their mean size, on average, in a cell of twice the area."], "members": [{"member": "La in place of Hf paired with a vacancy of O, with a charge of +1", "note": "From 3 of its places all or part of the flat wall leant or moved, as it relaxed or in the search for lower forms. A free wall's step shifts one domain by 0.7 Å against the other. The fixed cell hinders that, which favours places midway through a step. The clean barrier in this cell is 12% below that of the same wall in its narrowest cell, for equal areas. At its lowest place the wall is partway through a step. Holding it there costs more for a larger area, so the binding depends on the defects' spacing. Switching carries one part of the defect along, and a wall that leaves it behind wasn't calculated.", "r²SCAN+rVV10": 1.139, "r²SCAN": 0.991, "PBEsol": 0.945, "LDA": 1.088, "HSE06": 0.843}, {"member": "Y in place of Hf paired with a vacancy of O, with a charge of +1", "note": "At 2 of its places the flat wall was no minimum, and all or part of it moved with no barrier. A free wall's step shifts one domain by 0.7 Å against the other. The fixed cell hinders that, which favours places midway through a step. The clean barrier in this cell is 12% below that of the same wall in its narrowest cell, for equal areas. At its lowest place the wall is partway through a step. Holding it there costs more for a larger area, so the binding depends on the defects' spacing. Switching carries one part of the defect along, and a wall that leaves it behind wasn't calculated.", "r²SCAN+rVV10": 0.768, "r²SCAN": 0.666, "PBEsol": 0.637, "LDA": 0.713, "HSE06": 0.578}], "agreement": {"margin": 0.02, "all methods": {"on_each_member's_sign": {"agree": 2, "disagree": 0}, "on_each_pair's_order": {"agree": 1, "disagree": 0}}, "r²SCAN against r²SCAN+rVV10": {"on_each_member's_sign": {"agree": 2, "disagree": 0}, "on_each_pair's_order": {"agree": 1, "disagree": 0}, "mean_difference": -0.125, "mean_absolute_difference_as_percent_of_the_mean_size": 13.1, "mean_absolute_difference_in_changes_between_members_as_percent_of_their_mean_size": 12.4}, "PBEsol against r²SCAN+rVV10": {"on_each_member's_sign": {"agree": 2, "disagree": 0}, "on_each_pair's_order": {"agree": 1, "disagree": 0}, "mean_difference": -0.163, "mean_absolute_difference_as_percent_of_the_mean_size": 17.0, "mean_absolute_difference_in_changes_between_members_as_percent_of_their_mean_size": 17.0}, "LDA against r²SCAN+rVV10": {"on_each_member's_sign": {"agree": 2, "disagree": 0}, "on_each_pair's_order": {"agree": 1, "disagree": 0}, "mean_difference": -0.053, "mean_absolute_difference_as_percent_of_the_mean_size": 5.6, "mean_absolute_difference_in_changes_between_members_as_percent_of_their_mean_size": 1.1}, "HSE06 against r²SCAN+rVV10": {"on_each_member's_sign": {"agree": 2, "disagree": 0}, "on_each_pair's_order": {"agree": 1, "disagree": 0}, "mean_difference": -0.243, "mean_absolute_difference_as_percent_of_the_mean_size": 25.5, "mean_absolute_difference_in_changes_between_members_as_percent_of_their_mean_size": 28.6}}}]}